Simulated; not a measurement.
{"formula": "K2Ga2As2O7", "space_group": "P-3m1", "property": "Bader charges", "method": {"name": "r²SCAN, with Bader's analysis of the density", "program": "our DFT code", "known_error": "In our tests on over 100 crystals, our DFT code's and VASP's mean charges of an element differed by 0.01 e in the median, and by about 0.3 e at most, in perchlorates, where our DFT code's match a calculation with all the electrons."}, "notes": ["Sites are numbered by element in the order of the structure's list, and are given only where an element's atoms differ by 0.05 e or more.", "A Bader charge is not an oxidation state: in a salt it's usually smaller, and in an alloy it also counts how the atoms share the space.", "Our own script averages the atoms' charges, and gives any maximum of the density on a bond between two like atoms of a non-metal or metalloid to those atoms.", "The remaining notes are on the crystal's structure and ground state.", "The gap in r²SCAN is typically 20 to 30% too narrow, by our tests."], "structure": {"cell": {"a": 5.552, "c": 8.404}, "sites": [["K", "2d", "1/3", "2/3", 0.4068], ["Ga", "2c", 0, 0, 0.2099], ["As", "2d", "1/3", "2/3", 0.814], ["O", "1a", 0, 0, 0], ["O", "6i", 0.1765, 0.8235, 0.7011]], "relaxed_in": "r²SCAN", "starting_structure": "a guess, made by putting other elements into another crystal's structure, and relaxing or resizing it with learned potentials"}, "values": {"mean_charges_e": {"K": 0.87, "Ga": 1.97, "As": 1.74, "O": -1.31}, "charges_of_unlike_sites_e": {"O1": -1.38, "O2": -1.3}, "mean_basin_volumes_Å3": {"K": 19.3, "Ga": 9.3, "As": 22.1, "O": 17.0}}, "ground_state": {"method": "r²SCAN", "program": "our DFT code", "energy_above_hull_meV_per_atom": 0, "magnetic_order": "none"}, "run_times": {"this_property": ["Our DFT code, r²SCAN single point with Bader charges (13 atoms, 240 k-points): 25 s on 4 vCPUs (Intel Xeon)."]}}